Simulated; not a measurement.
{"material": "amorphous Si₇₂Al₂₈ oxynitride with 13% N", "family": "silicate, aluminate and oxynitride glasses", "design": {"Al": 28, "Mg": 0, "Sr": 0, "La": 0, "Y": 0, "Sc": 0, "Ta": 0, "Ti": 0, "nitrogen": 13}, "nominal_atomic_percent": {"Si": 26.21, "Al": 10.2, "O": 55.32, "N": 8.27}, "method": "One small cell of this glass, which a learned potential quenched from the melt. r²SCAN in the DFT code relaxed the atoms without spin, in a cell whose volume the potential had set, and HSE06 was run on the result. A gap lies between a cell's highest filled and lowest empty levels at Γ, so tail and defect states count. The formation energy is from the elements' crystals and O₂ and N₂ molecules, with no correction. The quench is many orders of magnitude faster than any real melt's, and the glass has no hydrogen or pores, so a deposited film may be denser or lighter. This composition may crystallise, unmix or lose nitrogen when it is really melted.", "check_against_measurements": "None of these values has been checked against measurements.", "atoms_in_the_cell": {"Al": 8, "N": 6, "O": 45, "Si": 21}, "shows_crystalline_order": false, "formation_energy_ev_per_atom": -2.68, "r2scan_gap_ev": 4.335, "hse06_gap_ev": 5.318, "relaxation": {"converged": true, "steps": 10, "energy_change_ev": -0.071, "largest_force_left_ev_per_angstrom": 0.009}, "structure_from_the_learned_potential": {"cubic_cell_side_angstrom": 10.264, "positions_angstrom": {"Al": [[9.956, 6.421, 7.067], [7.361, 0.734, 5.259], [6.805, 6.988, 8.177], [1.418, 2.085, 8.856], [5.811, 3.387, 6.422], [4.64, 7.451, 9.947], [6.459, 3.557, 3.899], [2.952, 8.715, 7.349]], "N": [[1.726, 7.009, 3.448], [0.26, 0.85, 9.672], [3.709, 7.189, 1.378], [4.95, 3.347, 2.908], [9.201, 8.518, 3.597], [1.085, 5.845, 8.167]], "O": [[2.624, 5.898, 6.029], [1.69, 5.816, 0.699], [6.753, 9.708, 4.261], [6.421, 8.231, 9.544], [9.605, 6.122, 2.55], [9.009, 0.775, 4.727], [7.624, 5.012, 1.134], [4.245, 9.296, 0.245], [6.608, 2.59, 0.937], [1.938, 2.122, 7.177], [1.735, 9.128, 0.772], [6.147, 3.868, 8.031], [3.348, 3.365, 5.147], [7.945, 3.416, 3.065], [4.288, 1.49, 1.135], [8.105, 10.155, 0.168], [2.539, 8.397, 5.717], [2.488, 2.051, 3.076], [2.735, 4.702, 2.8], [10.079, 6.559, 5.332], [2.72, 0.827, 9.462], [8.635, 7.504, 0.47], [9.031, 2.564, 0.692], [3.671, 4.663, 8.058], [1.537, 9.093, 8.291], [1.076, 10.176, 3.935], [5.604, 6.039, 9.281], [9.684, 5.25, 10.174], [4.34, 9.701, 7.459], [1.433, 3.587, 9.604], [4.623, 2.017, 6.881], [3.174, 0.747, 5.178], [6.941, 7.039, 4.165], [4.363, 6.842, 4.446], [5.433, 1.02, 9.112], [5.892, 6.967, 6.682], [6.815, 0.43, 6.9], [3.351, 9.724, 2.791], [5.981, 4.79, 5.207], [8.445, 6.71, 7.786], [6.859, 8.552, 1.954], [9.672, 0.519, 2.104], [4.572, 3.897, 0.112], [3.472, 7.255, 8.35], [6.656, 2.4, 5.223]], "Si": [[2.697, 5.907, 7.647], [5.026, 4.538, 8.971], [9.766, 10.168, 3.61], [8.907, 6.022, 1.075], [3.117, 2.06, 6.116], [0.94, 5.093, 9.722], [5.384, 0.613, 7.535], [7.513, 8.679, 0.468], [2.781, 7.063, 4.868], [10.217, 7.068, 3.772], [9.311, 0.952, 0.584], [5.083, 2.896, 1.294], [2.521, 0.535, 3.699], [3.175, 8.783, 1.496], [7.435, 8.467, 3.511], [5.784, 6.478, 5.163], [2.493, 6.146, 2.069], [7.891, 3.411, 1.464], [1.417, 9.919, 9.644], [3.358, 3.388, 3.482], [4.236, 0.625, 10.077]]}}, "structure_relaxed_by_dft": {"cubic_cell_side_angstrom": 10.264, "positions_angstrom": {"Al": [[9.946, 6.405, 7.062], [7.381, 0.741, 5.258], [6.805, 6.951, 8.174], [1.434, 2.089, 8.882], [5.795, 3.391, 6.395], [4.632, 7.446, 9.954], [6.488, 3.568, 3.883], [2.931, 8.721, 7.365]], "N": [[1.724, 7.018, 3.452], [0.271, 0.845, 9.693], [3.715, 7.18, 1.393], [4.969, 3.356, 2.888], [9.196, 8.522, 3.611], [1.076, 5.84, 8.161]], "O": [[2.635, 5.886, 6.024], [1.683, 5.831, 0.707], [6.761, 9.712, 4.272], [6.426, 8.21, 9.553], [9.618, 6.121, 2.555], [9.028, 0.794, 4.737], [7.637, 5.039, 1.155], [4.236, 9.289, 0.248], [6.617, 2.636, 0.879], [1.955, 2.146, 7.2], [1.747, 9.146, 0.815], [6.127, 3.877, 8.008], [3.382, 3.349, 5.135], [7.955, 3.379, 3.035], [4.33, 1.477, 1.128], [8.092, 10.161, 0.132], [2.487, 8.377, 5.744], [2.512, 2.045, 3.062], [2.729, 4.698, 2.807], [10.076, 6.556, 5.33], [2.738, 0.831, 9.47], [8.669, 7.53, 0.477], [9.035, 2.578, 0.663], [3.652, 4.666, 8.078], [1.543, 9.09, 8.337], [1.073, 10.169, 3.86], [5.596, 6.024, 9.297], [9.673, 5.242, 10.177], [4.325, 9.701, 7.452], [1.421, 3.589, 9.641], [4.631, 2.0, 6.86], [3.128, 0.75, 5.184], [6.929, 7.037, 4.157], [4.349, 6.866, 4.453], [5.45, 0.999, 9.101], [5.89, 6.969, 6.681], [6.822, 0.429, 6.897], [3.387, 9.72, 2.819], [5.971, 4.796, 5.188], [8.44, 6.662, 7.795], [6.874, 8.565, 1.954], [9.581, 0.52, 2.106], [4.537, 3.873, 0.094], [3.465, 7.249, 8.347], [6.655, 2.408, 5.211]], "Si": [[2.69, 5.901, 7.637], [5.014, 4.53, 8.965], [9.749, 10.177, 3.605], [8.919, 6.045, 1.082], [3.113, 2.061, 6.121], [0.931, 5.102, 9.727], [5.392, 0.596, 7.526], [7.527, 8.685, 0.473], [2.77, 7.065, 4.878], [10.21, 7.08, 3.776], [9.294, 0.963, 0.579], [5.1, 2.895, 1.277], [2.517, 0.533, 3.694], [3.189, 8.776, 1.527], [7.431, 8.469, 3.52], [5.773, 6.489, 5.158], [2.482, 6.141, 2.077], [7.903, 3.432, 1.435], [1.431, 9.917, 9.682], [3.374, 3.382, 3.471], [4.25, 0.614, 10.071]]}}, "run_times": ["a learned potential's quench at 7 K/ps in LAMMPS, 4 melts to a run, 4 runs (401 atoms): 3,378 to 3,514 s each on 4 vCPUs (AMD EPYC).", "a learned potential's quench of 6 small cells in LAMMPS (77 atoms): 244 s on 4 vCPUs (Intel Xeon).", "r²SCAN relaxation, 6 runs (77 to 82 atoms): 20 to 59 s each on 16 vCPUs (AMD EPYC, Intel Xeon).", "r²SCAN single point, 6 runs (77 to 82 atoms): 5 to 13 s each on 16 vCPUs (AMD EPYC, Intel Xeon).", "HSE06 single point, 6 runs (77 to 82 atoms): 13 to 63 s each on 16 vCPUs (AMD EPYC, Intel Xeon)."]}